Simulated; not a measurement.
{"series": "Ordered monolayers: R = octyl; bare CoSi₂(111), ending in a Si–Co–Si trilayer; 4.10 molecules per nm²", "what_changes": "the head", "about": "These values are gathered from the members' own records, and the series may have further members that aren't given here. A pair of members is compared in the methods that have both. The methods disagree on it if two put it in opposite orders, each by more than any stated margin, and it's otherwise too close to tell if one is within that margin. Signs are counted likewise. A percentage is null where the mean size is within the margin. Agreement between methods doesn't show that they're right.", "quantities": [{"quantity": "the energy of the equation, per molecule, in eV", "methods_and_checks": ["Plane-wave PAW DFT in VASP 6.6.1, at 0 K with no vibrations. rev-vdW-DF2 relaxed the structures, and r²SCAN+rVV10, optB88-vdW and BEEF-vdW are single points on those. These calculations missed our marks against measured monolayers, as their changes of work function are off by 69 to 87%, mostly too negative, and their energies are unchecked. A second, harder search of 55 random layers found a packing over 0.1 eV lower for 3 of them, by up to 0.3 eV (16%). It moved their changes of work function, which depend strongly on the packing, by about 0.14 eV (12%) on average, and by up to 1.6 eV."], "members": [{"member": "R–COOH → RCOO* + ½ H₂", "rev-vdW-DF2": -1.85, "r²SCAN+rVV10": -2.05, "optB88-vdW": -2.1, "BEEF-vdW": -1.63}, {"member": "R–NH₂ → RNH₂*", "note": "Not every molecule has a bond to the face, going by distances.", "rev-vdW-DF2": -1.34, "r²SCAN+rVV10": -1.44, "optB88-vdW": -1.56, "BEEF-vdW": -1.01}, {"member": "R–PO(OH)₂ → RPO₃H* + ½ H₂", "note": "Another packing fell 0.28 eV a molecule lower in rev-vdW-DF2, as an acidic H went to a metal atom, or came free, so this layer may not last. A proton has passed between the cell's heads, which hold 0 and 2 acidic H, so the equation gives only their average form. One of the face's Co has moved by 1.0 Å under the layer, and the values include that change of the face.", "rev-vdW-DF2": -2.57, "r²SCAN+rVV10": -2.88, "optB88-vdW": -2.79, "BEEF-vdW": -2.11}, {"member": "R–SH → RS* + ½ H₂", "rev-vdW-DF2": -1.9, "r²SCAN+rVV10": -2.04, "optB88-vdW": -2.06, "BEEF-vdW": -1.53}], "agreement": {"margin": 0.1, "all methods": {"on_each_member's_sign": {"agree": 4, "disagree": 0}, "on_each_pair's_order": {"agree": 5, "disagree": 0, "too_close_to_tell": 1}}, "r²SCAN+rVV10 against rev-vdW-DF2": {"on_each_member's_sign": {"agree": 4, "disagree": 0}, "on_each_pair's_order": {"agree": 5, "disagree": 0, "too_close_to_tell": 1}, "mean_difference": -0.187, "mean_absolute_difference_as_percent_of_the_mean_size": 9.8, "mean_absolute_difference_in_changes_between_members_as_percent_of_their_mean_size": 18.4}, "optB88-vdW against rev-vdW-DF2": {"on_each_member's_sign": {"agree": 4, "disagree": 0}, "on_each_pair's_order": {"agree": 5, "disagree": 0, "too_close_to_tell": 1}, "mean_difference": -0.213, "mean_absolute_difference_as_percent_of_the_mean_size": 11.1, "mean_absolute_difference_in_changes_between_members_as_percent_of_their_mean_size": 7.2}, "BEEF-vdW against rev-vdW-DF2": {"on_each_member's_sign": {"agree": 4, "disagree": 0}, "on_each_pair's_order": {"agree": 5, "disagree": 0, "too_close_to_tell": 1}, "mean_difference": 0.345, "mean_absolute_difference_as_percent_of_the_mean_size": 18.0, "mean_absolute_difference_in_changes_between_members_as_percent_of_their_mean_size": 20.3}}}, {"quantity": "the change of work function, in eV", "methods_and_checks": ["Plane-wave PAW DFT in VASP 6.6.1, at 0 K with no vibrations. rev-vdW-DF2 relaxed the structures, and r²SCAN+rVV10, optB88-vdW and BEEF-vdW are single points on those. These calculations missed our marks against measured monolayers, as their changes of work function are off by 69 to 87%, mostly too negative, and their energies are unchecked. A second, harder search of 55 random layers found a packing over 0.1 eV lower for 3 of them, by up to 0.3 eV (16%). It moved their changes of work function, which depend strongly on the packing, by about 0.14 eV (12%) on average, and by up to 1.6 eV."], "members": [{"member": "R–COOH → RCOO* + ½ H₂", "rev-vdW-DF2": -2.6, "r²SCAN+rVV10": -2.85, "optB88-vdW": -2.57, "BEEF-vdW": -2.56}, {"member": "R–NH₂ → RNH₂*", "note": "Not every molecule has a bond to the face, going by distances.", "rev-vdW-DF2": -2.41, "r²SCAN+rVV10": -2.53, "optB88-vdW": -2.41, "BEEF-vdW": -2.41}, {"member": "R–PO(OH)₂ → RPO₃H* + ½ H₂", "note": "Another packing fell 0.28 eV a molecule lower in rev-vdW-DF2, as an acidic H went to a metal atom, or came free, so this layer may not last. A proton has passed between the cell's heads, which hold 0 and 2 acidic H, so the equation gives only their average form. One of the face's Co has moved by 1.0 Å under the layer, and the values include that change of the face.", "rev-vdW-DF2": -2.8, "r²SCAN+rVV10": -2.99, "optB88-vdW": -2.79, "BEEF-vdW": -2.78}, {"member": "R–SH → RS* + ½ H₂", "rev-vdW-DF2": -1.78, "r²SCAN+rVV10": -1.92, "optB88-vdW": -1.75, "BEEF-vdW": -1.74}], "agreement": {"margin": 0.3, "all methods": {"on_each_member's_sign": {"agree": 4, "disagree": 0}, "on_each_pair's_order": {"agree": 4, "disagree": 0, "too_close_to_tell": 2}}, "r²SCAN+rVV10 against rev-vdW-DF2": {"on_each_member's_sign": {"agree": 4, "disagree": 0}, "on_each_pair's_order": {"agree": 4, "disagree": 0, "too_close_to_tell": 2}, "mean_difference": -0.175, "mean_absolute_difference_as_percent_of_the_mean_size": 7.3, "mean_absolute_difference_in_changes_between_members_as_percent_of_their_mean_size": 13.5}, "optB88-vdW against rev-vdW-DF2": {"on_each_member's_sign": {"agree": 4, "disagree": 0}, "on_each_pair's_order": {"agree": 4, "disagree": 0, "too_close_to_tell": 2}, "mean_difference": 0.0175, "mean_absolute_difference_as_percent_of_the_mean_size": 0.7, "mean_absolute_difference_in_changes_between_members_as_percent_of_their_mean_size": 3.4}, "BEEF-vdW against rev-vdW-DF2": {"on_each_member's_sign": {"agree": 4, "disagree": 0}, "on_each_pair's_order": {"agree": 4, "disagree": 0, "too_close_to_tell": 2}, "mean_difference": 0.025, "mean_absolute_difference_as_percent_of_the_mean_size": 1.0, "mean_absolute_difference_in_changes_between_members_as_percent_of_their_mean_size": 4.3}}}]}